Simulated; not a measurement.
{"series": "The slip by 1/3[-1 2 -1 0] on (1 0 -1 0) in wurtzite GaN, by normal strain", "what_changes": "the normal strain", "about": "These values are gathered from the members' own records, and the series may have further members that aren't given here. A pair of members is compared in the methods that have both. The methods disagree on it if two put it in opposite orders, each by more than any stated margin, and it's otherwise too close to tell if one is within that margin. Signs are counted likewise. A percentage is null where the mean size is within the margin. Agreement between methods doesn't show that they're right.", "quantities": [{"quantity": "the highest energy on the straight path, in mJ/m²", "methods_and_checks": [{"for": ["−3% of normal strain", "+3% of normal strain"], "about": "r²SCAN relaxed a member in the DFT code, with plane waves and PAW, and any other functional is a single point on that structure, scaled to its own volume but for HSE06 and TASK. The strain lies along the normal, with the plane's lattice held. Every functional's energy is at r²SCAN's constant normal stress, and counts the work done against that, which is most of the strain's effect, so their agreement on it says little. The energy of slip hasn't been checked against measurements. The effect of strain or of carriers hasn't been checked against measurements."}, {"for": ["none"], "about": "r²SCAN relaxed a member in the DFT code, with plane waves and PAW, and any other functional is a single point on that structure, scaled to its own volume but for HSE06 and TASK. The energy of slip hasn't been checked against measurements."}], "members": [{"member": "−3% of normal strain", "r2SCAN": 2738.0, "HSE06": 2796.0, "PBEsol": 2555.0, "LDA": 2681.0}, {"member": "none", "r2SCAN": 2539.0, "HSE06": 2599.0, "PBEsol": 2369.0, "LDA": 2503.0}, {"member": "+3% of normal strain", "r2SCAN": 2327.0, "HSE06": 2386.0, "PBEsol": 2178.0, "LDA": 2329.0}], "agreement": {"margin": 5.0, "all methods": {"on_each_member's_sign": {"agree": 3, "disagree": 0}, "on_each_pair's_order": {"agree": 3, "disagree": 0}}, "HSE06 against r2SCAN": {"on_each_member's_sign": {"agree": 3, "disagree": 0}, "on_each_pair's_order": {"agree": 3, "disagree": 0}, "mean_difference": 59.0, "mean_absolute_difference_as_percent_of_the_mean_size": 2.3, "mean_absolute_difference_in_changes_between_members_as_percent_of_their_mean_size": 0.5}, "PBEsol against r2SCAN": {"on_each_member's_sign": {"agree": 3, "disagree": 0}, "on_each_pair's_order": {"agree": 3, "disagree": 0}, "mean_difference": -167.0, "mean_absolute_difference_as_percent_of_the_mean_size": 6.6, "mean_absolute_difference_in_changes_between_members_as_percent_of_their_mean_size": 8.3}, "LDA against r2SCAN": {"on_each_member's_sign": {"agree": 3, "disagree": 0}, "on_each_pair's_order": {"agree": 3, "disagree": 0}, "mean_difference": -30.3, "mean_absolute_difference_as_percent_of_the_mean_size": 1.2, "mean_absolute_difference_in_changes_between_members_as_percent_of_their_mean_size": 14.4}}}]}